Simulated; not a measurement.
{"formula": "Tc3Se4Cl", "space_group": "P-1", "property": "band gap", "method": {"name": "HSE06, without phonons or spin–orbit coupling, but for the values that name the coupling", "program": "dft", "known_error": "We have no test on such crystals, and in our tests on other compounds of early transition metals HSE06 was usually wider than the measured gap, mostly an edge of absorption, by 0.4 to 1.0 eV."}, "notes": ["Coordinates of k are in the reciprocal axes of the conventional cell."], "structure": {"cell": {"a": 6.595, "b": 6.636, "c": 8.755, "alpha": 76.71, "beta": 69.88, "gamma": 86.34}, "sites": [["Tc", "2i", 0.1074, 0.247, 0.4631], ["Tc", "2i", 0.1596, 0.6285, 0.2812], ["Tc", "2i", 0.2237, 0.5382, 0.5701], ["Se", "2i", 0.0444, 0.3394, 0.1893], ["Se", "2i", 0.1678, 0.1747, 0.7368], ["Se", "2i", 0.2814, 0.8987, 0.3928], ["Se", "2i", 0.4747, 0.4104, 0.3124], ["Cl", "2i", 0.3594, 0.7915, 0.0047]], "relaxed_in": "r²SCAN+rVV10", "starting_structure": "a guess, made by putting other elements into another crystal's structure, and relaxing or resizing it with learned potentials"}, "values": {"band_gap_eV": 1.12, "gap_type": "direct", "valence_top_at": "Γ", "conduction_bottom_at": "Γ", "least_direct_gap_eV": 1.12, "band_gap_with_spin_orbit_eV": 1.06}, "ground_state": {"method": "r²SCAN+rVV10", "program": "dft", "energy_above_hull_meV_per_atom": 0, "band_gap_eV": 0.74, "magnetic_order": "none"}, "notes_on_the_results": {"notes": ["The conduction bands are as low at a point near k = (0, −0.04, 0.2), to within 0.01 eV.", "The gap with spin–orbit coupling is HSE06's, less the 0.06 eV that the coupling takes from the gap in r²SCAN on this structure."]}, "run_times": {"this_property": ["HSE06 single point with band energies (16 atoms, 48 k-points, bands at 5 k-points): 33 s on 32 vCPUs (Intel Xeon).", "HSE06 single point (16 atoms, 48 k-points): 36 s on 32 vCPUs (Intel Xeon).", "r²SCAN single point (16 atoms, 36 k-points): 20 s on 4 vCPUs (Intel Xeon).", "r²SCAN single point (16 atoms, 120 k-points): 21 s on 16 vCPUs (Intel Xeon).", "r²SCAN single point with band energies, 2 runs (16 atoms, 75 k-points): 12 s (bands at 8 k-points) and 37 s (bands at 196 k-points) on 16 vCPUs (Intel Xeon).", "r²SCAN+SOC single point with band energies (16 atoms, 48 k-points, with a search for the band edges over many further k-points): 50 s on 16 vCPUs (Intel Xeon).", "Together these used 70 vCPU-minutes.", "Of these, the runs added for a study of the band edges with spin–orbit coupling (methods run: r²SCAN, r²SCAN+SOC) used 33 vCPU-minutes.", "A calculation may also rest on runs that weren't added for it."]}}